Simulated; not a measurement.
{"formula": "BaTi4N6", "space_group": "Cmcm", "property": "orbital make-up of the electronic states", "method": {"name": "r²SCAN, with Löwdin's projections of the states", "program": "our DFT code", "known_error": "In our tests on 61 crystals, our DFT code and VASP agreed within 0.05 eV on a centre and 1 point on a share nine times in ten, but another choice of orbitals often changes a share by 10 to 60% of itself, and typically moves a centre by 0.1 eV, or by 0.3 for an early metal's d and 0.7 for a metal's p."}, "notes": ["Our DFT code projects the states on free atoms' orbitals, made orthogonal by Löwdin's method, and our own script averages over energy, so counts and shares are approximate.", "A shell's centre is the mean energy of the middle 80% of its filled states, over all its element's atoms, and its marks are the means around their 10% and 90% points. Its count includes its share of the bonds, so a formally empty shell has one too.", "What a shell has below the lowest energy that is counted, as in the 2s bands of N, O and F, is left out, so its count can be short.", "Energies are from the valence-band top, and states are counted down to −12 eV, or −17 for Ba 5p. A shell may have gaps between its marks, so its centre is a mean and needn't be a level. Weight in a distant band can pull a mark far out, and the centre too.", "The shares of the highest filled and the lowest empty state are means over any states that are degenerate with them. Those within 0.3 eV can differ, since a flatter band nearby can outweigh that state.", "The rest of the states lies in shells that aren't named, such as most elements' outer s, or in no orbital, as between the atoms. Most metals' empty p shells aren't projected on, so their neighbours' counts and shares take in part of that weight.", "The empty d shell of Ba is projected on for the shares, and not for the counts.", "The d shell of Ba is wide enough to take in part of the neighbours' states, so its weight in the filled states can be too high.", "These states are calculated without spin–orbit coupling, which would split Ba 5p."], "values": {"filled_shells": {"Ba 5p": {"electrons_per_atom": 5.9, "centre_eV": -11.37, "lower_mark_eV": -14.3, "upper_mark_eV": -8.0}, "Ti 3d": {"electrons_per_atom": 2.2, "centre_eV": -3.21, "lower_mark_eV": -4.8, "upper_mark_eV": -1.3}, "N 2p": {"electrons_per_atom": 4.2, "centre_eV": -2.89, "lower_mark_eV": -4.8, "upper_mark_eV": -0.9}}, "shares_within_0.3_eV_of_the_valence_band_top_percent": {"N 2p": 77, "Ti 3d": 16, "Ba 5d": 2, "the rest": 4}, "shares_within_0.3_eV_of_the_conduction_band_bottom_percent": {"Ti 3d": 67, "N 2p": 28, "Ba 5d": 2, "the rest": 3}, "shares_of_the_highest_filled_state_percent": {"N 2p": 78, "Ti 3d": 16, "Ba 5d": 2, "the rest": 4}, "shares_of_the_lowest_empty_state_percent": {"Ti 3d": 54, "N 2p": 36, "Ba 5d": 6, "the rest": 4}}, "structure": {"cell": {"a": 3.055, "b": 10.178, "c": 16.237}, "sites": [["Ba", "4c", 0, 0.1519, 0.25], ["Ti", "8f", 0, 0.1022, 0.6331], ["Ti", "8f", 0, 0.3701, 0.5458], ["N", "4a", 0, 0, 0], ["N", "4c", 0, 0.8631, 0.25], ["N", "8f", 0, 0.2618, 0.0804], ["N", "8f", 0, 0.4768, 0.64]], "relaxed_in": "r²SCAN", "starting_structure": "a guess, made by putting other elements into a known structure and scaling its cell"}, "ground_state": {"method": "r²SCAN", "program": "our DFT code", "energy_above_hull_meV_per_atom": 137, "magnetic_order": "none"}, "notes_on_the_results": {"notes": ["The highest energy at which Ba 5p holds most of the states is −9.60 eV, and the next band begins 3.75 eV above that.", "The remaining notes are on the crystal's structure and ground state.", "At its size, the gap in r²SCAN is typically 20 to 40% too narrow, by our tests, and can be under half the real one."]}, "run_times": {"this_property": ["Our DFT code, r²SCAN single point with density of states, 2 runs (22 atoms, 300 k-points, 1,444-point k-mesh for the density of states): 62 to 63 s each on 16 vCPUs (AMD EPYC).", "Of these, the runs added for the analysis of the shells (methods run: r²SCAN) used 17 vCPU-minutes.", "Of these, the runs added for the analysis of the band edges (methods run: r²SCAN) used 17 vCPU-minutes.", "A calculation may also rest on runs that weren't added for it."]}}